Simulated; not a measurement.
{"material": "P4₂/mnm SnO₂(100) on Cmc2₁ BaMgF₄(010)", "family": "junctions of semiconductors and insulators", "design": {"substrate": "BaMgF4", "film": "SnO2", "fit": 1}, "method": "One abrupt interface between two stoichiometric slabs in vacuum, at 0 K, with the film strained to the substrate. Indices are on the axes of each space group's standard setting. Each crystal was relaxed beforehand in r²SCAN+rVV10 in VASP. The learned potential PET-MAD ranked its faces and endings, and with D3 chose the arrangement, and but for magnetic metals and some other magnets set the film's thinning and inner displacements and each slab's far face, which DFT holds as they are. r²SCAN+rVV10 in our DFT code (PAW, 480 eV, dipole correction) relaxed up to 6 Å on each side of the interface, and the same atoms of each slab alone, for up to three pairs of endings. The values are those of the pair with the highest work of separation less the cost of its two cuts, which is the potential's less what the bare slabs gain in DFT. Band edges are those of the unstrained bulk crystals in HSE06, plus any spin–orbit shift from r²SCAN in VASP, lined up by the atoms' potentials in each slab's middle, and followed to the interface along any field there.", "check_against_measurements": {"summary": "The valence offsets were compared with published measurements on 103 pairs, whatever face was measured, and the conduction offsets on 40, many of them derived from measured gaps. They were 0.91 and 0.93 eV off (root mean square). Half of the valence offsets were within 0.38 eV, but 19 missed by over 1 eV, and the worst by 3.9 eV. Sorted afterwards, those with a face that is said to be made neutral by a partly filled plane, or with a warning of a field, did no better than predicting no change, and those with a gap of over 6 eV were about 1.2 eV off. The work and the dipole are unchecked. About a fifth of the library was added after this comparison: most of its magnets, ordered alloys and semimetals, every crystal of over 24 atoms, and those with Pr, Nd or a noble gas.", "properties": {"valence offset": {"bar": "missed, with a mean error in a change of 0.92 eV, against a bar of 0.35 and 1.76 for predicting no change", "least_change_taken_as_resolved": "0.95 eV"}, "conduction offset": {"bar": "missed, with a mean error in a change of 0.70 eV, against a bar of 0.35 and 1.42 for predicting no change", "least_change_taken_as_resolved": "0.95 eV"}}}, "known_limit": "Our DFT code often warns that a k-mesh, which is shifted off Γ, lacks the crystal's symmetry. For 107 bulk crystals with that warning, the HSE06 gaps were within 0.1 eV of VASP's. Its effect on the slabs is untested.", "warnings": ["Nothing tests how far the two crystals would react in time, or whether this interface could be grown. Other faces, endings or oxygen contents can give very different values."], "substrate": {"formula": "BaMgF4", "space_group": "Cmc2_1", "lattice_lengths_A": [4.108, 14.245, 5.765], "face": "(010)", "cells_in_the_ending": 1, "outer_planes_before_relaxing": "F, F at 0.4 Å, Ba at 0.7 Å, MgF at 1.6 Å", "on_the_relaxed_bare_face": "each element's outermost atom lies at a depth of 0.0 Å for F, 0.9 Å for Ba and 1.4 Å for Mg", "hse06_gap_eV": 9.46, "r2scan_rvv10_gap_without_spin_orbit_coupling_eV": 8.11, "spin_orbit_coupling_included": true, "bare_ionisation_energy_eV": 10.08, "bare_electron_affinity_eV": 0.62}, "film": {"formula": "SnO2", "space_group": "P4_2/mnm", "lattice_lengths_A": [4.752, 4.752, 3.205], "face": "(100)", "cells_in_the_ending": 1, "outer_planes_before_relaxing": "O, Sn at 0.9 Å, O at 1.8 Å, O at 2.4 Å", "on_the_relaxed_bare_face": "each element's outermost atom lies at a depth of 0.0 Å for O and 1.0 Å for Sn", "note": "The lattice lengths are the unstrained crystal's, and the bare levels the strained film's.", "hse06_gap_eV": 2.85, "r2scan_rvv10_gap_without_spin_orbit_coupling_eV": 1.75, "spin_orbit_coupling_included": true, "bare_ionisation_energy_eV": 9.08, "bare_electron_affinity_eV": 6.22}, "fit": "3 cells of SnO₂(100) on 2 of BaMgF₄(010), with [01-1] along [001], in 47.4 Å² and 144 atoms; the film is strained by +4.4% and −0.7% in the plane and −1.9% along its normal", "values": {"valence_offset_eV": 1.92, "conduction_offset_eV": -4.7, "work_of_separation_J_per_m2": 0.48, "shortest_distance_across_A": 2.12, "interface_dipole_eV": 0.91, "alignment": "straddling (type I), with the lower conduction edge in SnO₂ and the higher valence edge in SnO₂"}, "standard_errors": {}, "definitions": {"valence_offset_eV": "The film's valence edge less the substrate's.", "conduction_offset_eV": "The film's conduction edge less the substrate's.", "work_of_separation_J_per_m2": "The energy to part the interface into two relaxed slabs, with the film still strained.", "shortest_distance_across_A": "The shortest distance between an atom of the substrate and one of the film.", "interface_dipole_eV": "How far joining raises the film's levels against the substrate's, from where a common vacuum level puts them."}, "search": ["the learned potential PET-MAD, with D3's dispersion, relaxed 32 placings, and has a work of separation of 0.44 J/m² for this one", "BaMgF₄ ends, before relaxing and in one cell of its face, in F, F at 0.4 Å, Ba at 0.7 Å, MgF at 1.6 Å", "SnO₂ ends, before relaxing and in one cell of its face, in O, Sn at 0.9 Å, O at 1.8 Å, O at 2.4 Å"], "other_endings": [], "bonding": "shortest distance across 2.12 Å (Sn–F, the film's atom first); contacts within 1.17 times their covalent radii and 0.7 Å of both atoms' shortest: Sn–F 2.1 per nm² at 2.12 Å, O–Ba 4.2 per nm² at 2.68–2.73 Å", "structure": {"cell_A": [[0.0, 5.765, 0.0], [-8.217, 0.0, 0.0], [0.0, 0.0, 53.76]], "symbols": "F F Ba Mg F F F F Mg Ba F F F F Ba Mg F F F F Mg Ba F F F F Ba Mg F F F F Mg Ba F F F F Ba Mg F F F F Mg Ba F F F F Ba Mg F F F F Mg Ba F F F F Ba Mg F F F F Mg Ba F F O Sn O O Sn O O Sn O O Sn O O Sn O O Sn O O Sn O O Sn O O Sn O O Sn O O Sn O O Sn O O Sn O O Sn O O Sn O O Sn O O Sn O O Sn O O Sn O O Sn O O Sn O O Sn O O Sn O O Sn O", "substrate_atoms": 72, "positions_from_the_learned_potential_A": [[-2.05, 4.31, 6.97], [-2.05, 1.43, 7.35], [-4.11, 2.89, 7.84], [-2.05, 5.61, 8.41], [-4.11, 5.57, 8.58], [-2.05, 3.89, 9.49], [-2.05, 0.96, 10.05], [-4.11, 2.66, 10.87], [-2.05, 2.69, 11.02], [-4.11, 5.75, 11.85], [-2.05, 4.2, 12.2], [-2.05, 1.51, 12.57], [-4.11, 4.4, 14.09], [-0.0, 1.32, 14.46], [-2.05, 2.87, 14.82], [-4.11, 5.57, 15.65], [-2.05, 5.54, 15.77], [-4.11, 3.82, 16.58], [-4.11, 0.94, 17.21], [-2.05, 2.66, 18.02], [-4.11, 2.69, 18.14], [-2.05, 5.75, 18.97], [-4.11, 4.2, 19.33], [-0.0, 1.51, 19.69], [-2.05, 4.4, 21.22], [-2.05, 1.32, 21.58], [-4.11, 2.86, 21.96], [-2.1, 5.59, 22.8], [-4.1, 5.56, 22.83], [-2.1, 3.85, 23.77], [-2.14, 1.0, 24.45], [-0.02, 2.74, 25.03], [-2.03, 2.78, 25.42], [-0.04, 5.71, 25.8], [-2.17, 4.36, 26.46], [-1.36, 1.81, 27.19], [-6.16, 4.31, 6.97], [-6.16, 1.43, 7.35], [-0.0, 2.89, 7.84], [-6.16, 5.61, 8.41], [-0.0, 5.57, 8.58], [-6.16, 3.89, 9.49], [-6.16, 0.96, 10.05], [-8.22, 2.66, 10.87], [-6.16, 2.69, 11.02], [-8.22, 5.75, 11.85], [-6.16, 4.2, 12.2], [-6.16, 1.51, 12.57], [-8.22, 4.4, 14.09], [-4.11, 1.32, 14.46], [-6.16, 2.87, 14.82], [-8.22, 5.57, 15.65], [-6.16, 5.54, 15.77], [-8.22, 3.82, 16.58], [-8.22, 0.94, 17.21], [-6.16, 2.66, 18.02], [-8.22, 2.69, 18.14], [-6.16, 5.75, 18.97], [-8.22, 4.2, 19.33], [-4.11, 1.51, 19.69], [-6.16, 4.4, 21.22], [-6.16, 1.32, 21.58], [-8.21, 2.87, 21.99], [-6.11, 5.56, 22.78], [-0.02, 5.56, 22.94], [-6.1, 3.72, 23.6], [-6.09, 1.0, 24.28], [-4.07, 2.63, 25.42], [-6.17, 2.69, 25.32], [-4.19, 0.11, 26.31], [-6.18, 4.44, 26.0], [-6.34, 1.44, 26.81], [-5.91, 0.65, 46.79], [-6.95, 2.08, 45.79], [-4.94, 2.0, 44.92], [-7.73, 0.98, 44.3], [-6.9, 5.02, 43.41], [-6.06, 3.32, 42.52], [-6.06, 0.44, 41.99], [-6.9, 2.14, 41.09], [-5.01, 1.91, 40.19], [-7.75, 0.95, 39.67], [-6.91, 5.02, 38.76], [-6.06, 3.32, 37.86], [-6.06, 0.43, 37.34], [-6.9, 2.14, 36.43], [-5.01, 1.91, 35.52], [-7.75, 0.95, 35.01], [-6.91, 5.02, 34.1], [-6.07, 3.32, 33.21], [-6.07, 0.43, 32.68], [-6.93, 2.12, 31.81], [-5.02, 1.94, 30.96], [-7.68, 1.07, 30.24], [-6.89, 5.02, 29.5], [-5.74, 3.73, 28.39], [-0.43, 2.57, 46.79], [-1.47, 4.0, 45.79], [-7.68, 3.92, 44.92], [-2.26, 2.9, 44.3], [-1.43, 1.18, 43.41], [-0.58, 5.24, 42.52], [-0.58, 2.36, 41.99], [-1.43, 4.06, 41.09], [-7.75, 3.84, 40.19], [-2.28, 2.88, 39.67], [-1.43, 1.18, 38.76], [-0.58, 5.24, 37.86], [-0.58, 2.36, 37.34], [-1.43, 4.06, 36.43], [-7.75, 3.84, 35.52], [-2.28, 2.88, 35.01], [-1.43, 1.18, 34.1], [-0.58, 5.25, 33.18], [-0.62, 2.36, 32.64], [-1.42, 4.08, 31.72], [-7.73, 3.85, 30.89], [-2.2, 2.98, 30.14], [-1.5, 1.12, 29.25], [-0.36, 5.36, 28.43], [-3.17, 4.49, 46.79], [-4.21, 0.16, 45.79], [-2.2, 0.08, 44.92], [-5.0, 4.82, 44.3], [-4.16, 3.1, 43.41], [-3.32, 1.4, 42.52], [-3.32, 4.28, 41.99], [-4.17, 0.21, 41.09], [-2.27, 5.76, 40.19], [-5.02, 4.8, 39.67], [-4.17, 3.1, 38.76], [-3.32, 1.4, 37.86], [-3.32, 4.28, 37.34], [-4.17, 0.21, 36.43], [-2.27, 5.76, 35.52], [-5.02, 4.8, 35.01], [-4.17, 3.1, 34.1], [-3.31, 1.4, 33.21], [-3.3, 4.26, 32.65], [-4.14, 0.23, 31.8], [-2.23, 0.03, 30.84], [-4.97, 4.85, 30.41], [-4.22, 3.02, 29.5], [-3.47, 1.37, 28.59]], "relaxed_positions_A": [[-2.05, 4.31, 6.97], [-2.05, 1.43, 7.35], [-4.11, 2.89, 7.84], [-2.05, 5.61, 8.41], [-4.11, 5.57, 8.58], [-2.05, 3.89, 9.49], [-2.05, 0.96, 10.05], [-4.11, 2.66, 10.87], [-2.05, 2.69, 11.02], [-4.11, 5.75, 11.85], [-2.05, 4.2, 12.2], [-2.05, 1.51, 12.57], [-4.11, 4.4, 14.09], [0.0, 1.32, 14.46], [-2.05, 2.87, 14.82], [-4.11, 5.57, 15.65], [-2.05, 5.54, 15.77], [-4.11, 3.82, 16.58], [-4.11, 0.94, 17.21], [-2.05, 2.66, 18.02], [-4.11, 2.69, 18.14], [-2.05, 5.75, 18.97], [-4.11, 4.2, 19.33], [0.0, 1.51, 19.69], [-2.05, 4.4, 21.22], [-2.05, 1.32, 21.58], [-4.11, 2.87, 21.92], [-2.1, 5.59, 22.8], [-4.1, 5.56, 22.84], [-2.11, 3.86, 23.78], [-2.16, 1.0, 24.47], [-0.03, 2.71, 25.02], [-2.03, 2.78, 25.42], [-0.05, 5.71, 25.76], [-2.18, 4.35, 26.48], [-1.27, 1.86, 27.21], [-6.16, 4.31, 6.97], [-6.16, 1.43, 7.35], [-0.0, 2.89, 7.84], [-6.16, 5.61, 8.41], [-0.0, 5.57, 8.58], [-6.16, 3.89, 9.49], [-6.16, 0.96, 10.05], [-8.22, 2.66, 10.87], [-6.16, 2.69, 11.02], [-8.22, 5.75, 11.85], [-6.16, 4.2, 12.2], [-6.16, 1.51, 12.57], [-8.22, 4.4, 14.09], [-4.11, 1.32, 14.46], [-6.16, 2.87, 14.82], [-8.22, 5.57, 15.65], [-6.16, 5.54, 15.77], [-8.22, 3.82, 16.58], [-8.22, 0.94, 17.21], [-6.16, 2.66, 18.02], [-8.22, 2.69, 18.14], [-6.16, 5.75, 18.97], [-8.22, 4.2, 19.33], [-4.11, 1.51, 19.69], [-6.16, 4.4, 21.22], [-6.16, 1.32, 21.58], [-8.21, 2.87, 21.95], [-6.12, 5.56, 22.77], [-0.02, 5.56, 22.94], [-6.1, 3.71, 23.6], [-6.09, 0.98, 24.29], [-4.08, 2.63, 25.44], [-6.18, 2.67, 25.33], [-4.2, 0.08, 26.23], [-6.21, 4.43, 26.01], [-6.35, 1.4, 26.82], [-5.89, 0.66, 46.71], [-6.93, 2.1, 45.7], [-4.92, 2.02, 44.84], [-7.71, 1.0, 44.21], [-6.88, 5.04, 43.33], [-6.04, 3.33, 42.44], [-6.04, 0.45, 41.91], [-6.88, 2.15, 41.01], [-4.99, 1.93, 40.1], [-7.73, 0.97, 39.59], [-6.88, 5.04, 38.68], [-6.04, 3.33, 37.77], [-6.04, 0.45, 37.25], [-6.88, 2.15, 36.35], [-4.99, 1.93, 35.44], [-7.73, 0.97, 34.92], [-6.88, 5.04, 34.02], [-6.05, 3.33, 33.14], [-6.05, 0.45, 32.61], [-6.91, 2.14, 31.73], [-4.99, 1.98, 30.9], [-7.65, 1.09, 30.15], [-6.87, 5.03, 29.42], [-5.77, 3.67, 28.34], [-0.41, 2.58, 46.71], [-1.45, 4.02, 45.7], [-7.66, 3.94, 44.84], [-2.24, 2.92, 44.21], [-1.4, 1.2, 43.33], [-0.56, 5.26, 42.44], [-0.56, 2.38, 41.91], [-1.41, 4.07, 41.01], [-7.73, 3.85, 40.1], [-2.26, 2.89, 39.59], [-1.41, 1.19, 38.68], [-0.56, 5.26, 37.77], [-0.56, 2.37, 37.25], [-1.41, 4.07, 36.35], [-7.73, 3.85, 35.44], [-2.26, 2.89, 34.92], [-1.41, 1.19, 34.02], [-0.56, 5.26, 33.1], [-0.6, 2.38, 32.57], [-1.4, 4.09, 31.65], [-7.7, 3.87, 30.83], [-2.18, 2.99, 30.07], [-1.47, 1.14, 29.2], [-0.38, 5.35, 28.4], [-3.15, 4.51, 46.71], [-4.19, 0.18, 45.7], [-2.18, 0.1, 44.84], [-4.97, 4.84, 44.21], [-4.14, 3.12, 43.33], [-3.3, 1.41, 42.44], [-3.3, 4.3, 41.91], [-4.14, 0.23, 41.01], [-2.25, 5.77, 40.1], [-4.99, 4.81, 39.59], [-4.15, 3.11, 38.68], [-3.3, 1.41, 37.77], [-3.3, 4.29, 37.25], [-4.14, 0.23, 36.35], [-2.25, 5.77, 35.44], [-4.99, 4.81, 34.92], [-4.15, 3.11, 34.02], [-3.3, 1.41, 33.13], [-3.28, 4.28, 32.58], [-4.12, 0.24, 31.72], [-2.2, 0.06, 30.78], [-4.94, 4.88, 30.3], [-4.2, 3.02, 29.41], [-3.44, 1.36, 28.52]], "largest_force_eV_per_A": 0.098}, "run_times": ["structure search with the learned potential PET-MAD and D3 (144 atoms): 671 s on 16 vCPUs (AMD EPYC).", "r²SCAN+rVV10 potentials and edges of a bulk crystal in our DFT code, 2 runs (6 to 12 atoms): 6 s each on 16 vCPUs (AMD EPYC, Intel Xeon).", "HSE06 band edges of a bulk crystal in our DFT code, 2 runs (6 to 12 atoms): 5 to 13 s each on 16 vCPUs (AMD EPYC).", "r²SCAN+rVV10 relaxation of a slab in our DFT code, 3 runs (72 to 144 atoms): 84 to 787 s each on 16 vCPUs (Intel Xeon).", "r²SCAN+rVV10 single point of a slab in our DFT code, 3 runs (72 to 144 atoms): 50 to 198 s each on 16 vCPUs (Intel Xeon)."]}